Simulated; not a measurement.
{"series": "Selective deposition: HfCl₄ [hafnium tetrachloride] on a layer of OctPO₃H₂ [octylphosphonic acid] on each surface", "what_changes": "the surface", "about": "These values are gathered from the members' own records, and the series may have further members that aren't given here. A pair of members is compared in the methods that have both. The methods disagree on it if two put it in opposite orders, each by more than any stated margin, and it's otherwise too close to tell if one is within that margin. Signs are counted likewise. A percentage is null where the mean size is within the margin. Agreement between methods doesn't show that they're right.", "quantities": [{"quantity": "the whole precursor's adsorption energy on the full layer, in eV", "methods_and_checks": ["Plane-wave PAW DFT on slabs in the DFT code. Learned potentials proposed the structures, r²SCAN+rVV10 converged them, and any other method is a single point on those. Energies have no zero-point terms. Each member has the fastest of its searched reactions, by transition-state theory at 250 °C and 10 Pa, so the sort can change along the series. A product can fall back until its by-product leaves, or until a further step uses it up, which is assumed to take a second. An H atom that splits off an arriving molecule on a metal is assumed not to return. The layer is one packing in a small periodic cell, on an ideal slab, and a missing molecule repeats in every cell. A real layer has a range of gaps, and boundaries and dirt, and can spread aside to make room. A co-reactant can also change it, as by hydrolysing a silane's remaining ligands. So these numbers don't say whether a real film grows. No barrier in a layer has been checked against a measurement. Forty cases on layers were searched again, from another seed and with twice the effort. In r²SCAN+rVV10, 76 bound states moved by 0.06 eV on average (5% of the binding), and three were lower by 0.2 to 0.9 eV. 126 reactions' tops moved by 0.15 eV (13% of their mean distance from the gas's level): 12 were lower by 0.2 to 1.3 eV, and 14 higher by 0.2 to 1.0. So the fastest rate at 250 °C moved over a hundredfold on 17 of 75 faces. Both searches share their potentials and their rules for sites, and can miss the same path. These are calculated steps on ideal slabs, and no forecast of whether or where a film grows, even where the methods agree. A rule that we built on such steps called 22 of 50 published cases of selective deposition rightly (44%), where always saying “no selectivity” gets 25."], "members": [{"member": "amorphous HfO₂ with 6.7 OH per nm²", "r²SCAN+rVV10": -0.37, "rev-vdW-DF2": -0.32, "optB88-vdW": -0.49, "HSE06-D3(BJ)": -0.42, "ωB97M-V": -0.41}, {"member": "amorphous Si₃N₄ with 4.3 NH₂ and 4.3 NH per nm²", "r²SCAN+rVV10": -0.44, "rev-vdW-DF2": -0.32, "optB88-vdW": -0.57, "HSE06-D3(BJ)": -0.49, "ωB97M-V": -0.55}, {"member": "bare Cu(111)", "r²SCAN+rVV10": -0.34, "rev-vdW-DF2": -0.28, "optB88-vdW": -0.44}, {"member": "bare Ru(0001)", "r²SCAN+rVV10": -0.42, "rev-vdW-DF2": -0.32, "optB88-vdW": -0.51}, {"member": "bare W(110)", "r²SCAN+rVV10": -0.47, "rev-vdW-DF2": -0.44, "optB88-vdW": -0.65}]}, {"quantity": "the energy of the fastest reaction's top on the full layer, from the reactants, in eV"}, {"quantity": "the whole precursor's adsorption energy on the layer with one molecule missing, in eV", "methods_and_checks": ["Plane-wave PAW DFT on slabs in the DFT code. Learned potentials proposed the structures, r²SCAN+rVV10 converged them, and any other method is a single point on those. Energies have no zero-point terms. Each member has the fastest of its searched reactions, by transition-state theory at 250 °C and 10 Pa, so the sort can change along the series. A product can fall back until its by-product leaves, or until a further step uses it up, which is assumed to take a second. An H atom that splits off an arriving molecule on a metal is assumed not to return. The layer is one packing in a small periodic cell, on an ideal slab, and a missing molecule repeats in every cell. A real layer has a range of gaps, and boundaries and dirt, and can spread aside to make room. A co-reactant can also change it, as by hydrolysing a silane's remaining ligands. So these numbers don't say whether a real film grows. No barrier in a layer has been checked against a measurement. Forty cases on layers were searched again, from another seed and with twice the effort. In r²SCAN+rVV10, 76 bound states moved by 0.06 eV on average (5% of the binding), and three were lower by 0.2 to 0.9 eV. 126 reactions' tops moved by 0.15 eV (13% of their mean distance from the gas's level): 12 were lower by 0.2 to 1.3 eV, and 14 higher by 0.2 to 1.0. So the fastest rate at 250 °C moved over a hundredfold on 17 of 75 faces. Both searches share their potentials and their rules for sites, and can miss the same path. These are calculated steps on ideal slabs, and no forecast of whether or where a film grows, even where the methods agree. A rule that we built on such steps called 22 of 50 published cases of selective deposition rightly (44%), where always saying “no selectivity” gets 25."], "members": [{"member": "amorphous HfO₂ with 6.7 OH per nm²", "r²SCAN+rVV10": -1.62, "rev-vdW-DF2": -1.17, "optB88-vdW": -1.49, "HSE06-D3(BJ)": -1.76, "ωB97M-V": -1.9}, {"member": "amorphous Si₃N₄ with 4.3 NH₂ and 4.3 NH per nm²", "r²SCAN+rVV10": -0.37, "rev-vdW-DF2": -0.32, "optB88-vdW": -0.5, "HSE06-D3(BJ)": -0.42, "ωB97M-V": -0.42}, {"member": "bare Cu(111)", "r²SCAN+rVV10": -0.35, "rev-vdW-DF2": -0.3, "optB88-vdW": -0.46}, {"member": "bare Ru(0001)", "r²SCAN+rVV10": -0.52, "rev-vdW-DF2": -0.49, "optB88-vdW": -0.74}, {"member": "bare W(110)", "r²SCAN+rVV10": -0.39, "rev-vdW-DF2": -0.35, "optB88-vdW": -0.5}]}, {"quantity": "the energy of the fastest reaction's top on the layer with one molecule missing, from the reactants, in eV"}]}